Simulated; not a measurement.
{"title": "Ordered monolayers of R–SO₃H (R = octyl) on bare Cu₂O(111)", "method": "Plane-wave PAW DFT in VASP 6.6.1, at 0 K with no vibrations. rev-vdW-DF2 relaxed the structures, and r²SCAN+rVV10, optB88-vdW and BEEF-vdW are single points on those. The three vdW-DFs use VASP's recommended PAW datasets at 500 eV, and r²SCAN+rVV10 harder ones at 600 eV. The single points have real-space projectors, a dipole correction and on a metal a finer mesh of k-points than the relaxations. Smearing is Gaussian, of 0.15 eV on a metal and otherwise 0.03, and energies are extrapolated to none. At each density, rigid molecules with extended chains were packed from random starts, the learned potential PET-MAD-S with D3 relaxed and varied the best of those, and DFT relaxed the lowest few. The free molecule is the lowest of up to four conformers, with its chain extended. A second search on the potential began from the lowest arrangements of the heads and their protons that it had found with ethyl tails.", "known_errors": "This kind of calculation missed our marks against measured monolayers, each of which was compared at its measured density, or else at the one with the lowest energy per molecule. For 33 layers the change of work function was off by 0.5 to 0.6 eV (69 to 87%, by the functional), mostly too negative, which is about as poor as guessing one value. Only 8 of those were measured from a clean face, and there rev-vdW-DF2 was off by 0.4 eV (56%). The tilts of 22 were off by 23° (109%), mostly too large. The thicknesses of 13 were off by 18%, and the densities of 18 by 19%, both mostly too small. The energies are unchecked. A second, harder search of 55 random layers found a packing over 0.1 eV lower for 3 of them, by up to 0.3 eV (16%). It moved their changes of work function, which depend strongly on the packing, by about 0.14 eV (12%) on average, and by up to 1.6 eV. Finer k-points moved 16 layers' energies by at most 0.02 eV (0.3% on average). The layer is a perfect crystal with at most three molecules in its cell, on a flat face. So small a cell can space the heads unevenly, which overstates a layer's crowding. A real layer has disordered chains, domains and pinholes, and may rebuild the face, as thiolates do on Cu, Ag and Au by binding adatoms. The search started from the stated form of the head, with acidic protons free to move, so another form may be lower. No barrier to forming the layer, or to its falling apart, was calculated. The energies leave out the entropy that a gas loses on binding, and any solvent, so they don't by themselves say which density forms. ", "face": {"name": "bare Cu₂O(111)", "made": "The slab was cut from the bulk crystal, with 4 trilayers, of which the lowest 2 are held. Its back is bare and relaxed. It keeps the lattice constants of r²SCAN+rVV10, and was relaxed again in each layer's own cell.", "reference": "In some cells the clean face takes another form, which in rev-vdW-DF2 lowers its energy by 0.13 eV per nm², and changes its work function by -0.13 eV. The energies and changes of work function all count from that form, whose gain per area and vacuum level are from runs in one such cell.", "caveat": "This is the stoichiometric face, whose singly bonded Cu have sunk sideways, 1.6 Å from their sites, and move easily. A face without them may be more stable, and wasn't tried."}, "molecule": {"formula": "C₈H₁₈O₃S", "smiles": "OS(=O)(=O)CCCCCCCC", "R": "octyl"}, "equation": "R–SO₃H → RSO₃* + H*", "notation": "* marks what is on the face, and a negative energy is downhill from the clean face and the gas. The H* is on one of the face's anions. A tilt is from the face's normal, and the thickness runs from the clean face's highest atom to each molecule's highest, both other than H, and is averaged over the cell's molecules. The change of work function is that of the vacuum level over the face, against that under the slab. It leaves out band bending.", "layers": [{"molecules_per_nm²": 4.84, "area_per_molecule_Å²": 20.7, "molecules_in_the_cell": 3, "k_points": "2×3", "energy_of_the_equation_per_molecule_eV": {"rev-vdW-DF2": -2.13, "r²SCAN+rVV10": -2.3, "optB88-vdW": -2.54, "BEEF-vdW": -1.88}, "energy_per_area_in_rev-vdW-DF2_eV_per_nm²": -10.3, "change_of_work_function_eV": {"rev-vdW-DF2": -0.52, "r²SCAN+rVV10": -0.51, "optB88-vdW": -0.52, "BEEF-vdW": -0.37}, "tilt_of_each_tail_degrees": [23, 27, 23], "thickness_Å": 12.3, "gauche_bonds_within_the_cell's_tails": 0, "each_molecule's_bonds_to_the_face_Å": ["none", "O–Cu 1.90, O–Cu 2.41", "O–Cu 1.85"], "packings_relaxed_with_the_potential": 476, "DFT's_other_packings_above_it_eV_per_molecule": [0.01, 0.13, 0.2], "notes_on_the_results": {"doubts": ["Not every molecule has a bond to the face, going by distances.", "Protons moved as it relaxed. In each cell the molecules have given 2 to the face, where by the equation they give 3. The values are of the relaxed structure.", "One of the face's Cu has moved by 1.7 Å under the layer, and the values include that change of the face."]}}, {"molecules_per_nm²": 3.23, "area_per_molecule_Å²": 31.0, "molecules_in_the_cell": 1, "k_points": "3×3", "energy_of_the_equation_per_molecule_eV": {"rev-vdW-DF2": -2.61, "r²SCAN+rVV10": -2.81, "optB88-vdW": -3.01, "BEEF-vdW": -2.39}, "energy_per_area_in_rev-vdW-DF2_eV_per_nm²": -8.4, "change_of_work_function_eV": {"rev-vdW-DF2": -0.68, "r²SCAN+rVV10": -0.67, "optB88-vdW": -0.68, "BEEF-vdW": -0.53}, "tilt_of_each_tail_degrees": [54], "thickness_Å": 8.6, "gauche_bonds_within_the_cell's_tails": 0, "each_molecule's_bonds_to_the_face_Å": ["O–Cu 1.86"], "packings_relaxed_with_the_potential": 236, "DFT's_other_packings_above_it_eV_per_molecule": [0.01, 0.15], "notes_on_the_results": {"doubts": ["One of the face's Cu has moved by 1.5 Å under the layer, and the values include that change of the face."]}}], "between_the_densities": {"molecules_per_nm²_with_the_lowest_energy_per_molecule": {"rev-vdW-DF2": 3.23, "r²SCAN+rVV10": 3.23, "optB88-vdW": 3.23, "BEEF-vdW": 3.23}, "one_density_is_within_0.05_eV_of_the_lowest_in_every_method": true, "energy_of_each_added_molecule_eV": {"from 3.23 to 4.84 per nm²": {"rev-vdW-DF2": -1.2, "r²SCAN+rVV10": -1.3, "optB88-vdW": -1.6, "BEEF-vdW": -0.9}}, "note": "An added molecule's energy is a small difference between two layers, which magnifies their errors several times."}, "structure_of_one_layer": {"molecules_per_nm²": 3.23, "cell_Å": [[2.991, -5.181, 0.0], [2.991, 5.181, 0.0], [0.0, 0.0, 42.0]], "atoms_Å": ["O 3.50 1.74 1.00 held", "Cu 0.98 -0.50 2.22 held", "Cu 2.12 2.66 1.72 held", "Cu 1.95 -2.58 1.63 held", "Cu 3.38 0.08 1.69 held", "O 3.50 -1.71 2.11 held", "O 2.84 -4.79 3.47 held", "Cu 3.04 -1.50 3.91 held", "Cu 4.33 1.22 4.16 held", "Cu 1.33 1.23 4.21 held", "Cu 2.77 3.87 4.25 held", "O 2.84 2.11 4.84 held", "O 2.78 -1.35 5.78", "Cu 2.81 2.12 6.68", "Cu 1.30 -0.48 6.54", "Cu 4.26 -0.49 6.54", "Cu 2.79 -3.05 6.55", "O 5.77 0.38 7.22", "O 2.83 2.15 8.52", "Cu 2.89 5.58 9.07", "Cu 4.36 -2.14 9.20", "Cu 4.39 3.03 8.97", "Cu 2.86 0.38 9.02", "O 2.82 -1.30 9.85", "O 3.08 5.81 10.91", "S 3.24 4.75 11.99", "O 2.29 3.66 11.84", "O 4.65 4.32 12.12", "C 2.90 5.70 13.46", "C 1.44 6.15 13.60", "C 1.31 7.04 14.84", "C -0.13 7.42 15.18", "C -0.22 8.32 16.41", "C -1.65 8.75 16.77", "C -1.72 9.65 18.00", "C -3.14 10.07 18.36", "H 3.20 5.05 14.30", "H 3.59 6.55 13.40", "H 0.78 5.27 13.67", "H 1.14 6.71 12.70", "H 1.90 7.96 14.68", "H 1.76 6.53 15.71", "H -0.72 6.50 15.35", "H -0.60 7.92 14.31", "H 0.40 9.22 16.25", "H 0.23 7.80 17.28", "H -2.11 9.27 15.90", "H -2.27 7.84 16.94", "H -1.26 9.12 18.86", "H -1.10 10.55 17.83", "H -3.17 10.73 19.24", "H -3.62 10.60 17.52", "H -3.77 9.19 18.58", "H 2.56 -1.21 10.83"]}, "run_times": ["rev-vdW-DF2 relaxation of a molecule in VASP, with the learned potential PET-MAD-S choosing the steps, 2 runs (30 atoms): 287 to 395 s each on 32 vCPUs (AMD EPYC).", "single points of a molecule in VASP, in rev-vdW-DF2, optB88-vdW, BEEF-vdW (30 atoms): 355 s on 32 vCPUs (AMD EPYC).", "single points of a molecule in VASP, in r²SCAN+rVV10 (30 atoms): 346 s on 32 vCPUs (AMD EPYC).", "search over packings with the learned potential PET-MAD-S and D3, 7 runs (84 to 138 atoms): 1,038 to 1,825 s each on 32 vCPUs (AMD EPYC).", "rev-vdW-DF2 relaxation in VASP, with the learned potential PET-MAD-S choosing the steps, 7 runs (54 to 138 atoms): 417 to 2,991 s each on 32 vCPUs (AMD EPYC, Intel Xeon).", "rev-vdW-DF2 relaxation in VASP, with the learned potential PET-MAD-S choosing the steps, 4 runs (24 to 48 atoms): 1,128 to 4,557 s each on 16 vCPUs (AMD EPYC, Intel Xeon).", "single points in VASP, in rev-vdW-DF2, optB88-vdW, BEEF-vdW, 2 runs (54 to 138 atoms): 555 to 1,621 s each on 32 vCPUs (AMD EPYC, Intel Xeon).", "single points in VASP, in r²SCAN+rVV10, 4 runs (24 to 138 atoms): 332 to 1,131 s each on 32 vCPUs (AMD EPYC).", "single points in VASP, in rev-vdW-DF2, with spin, 2 runs (54 to 138 atoms): 472 to 1,386 s each on 32 vCPUs (AMD EPYC).", "single points in VASP, in rev-vdW-DF2, optB88-vdW, BEEF-vdW, 2 runs (24 to 48 atoms): 1,032 to 3,144 s each on 16 vCPUs (AMD EPYC, Intel Xeon).", "search over packings with the learned potential PET-MAD-S and D3, 7 runs (36 to 54 atoms): 178 to 615 s each on 16 vCPUs (AMD EPYC, Intel Xeon)."]}